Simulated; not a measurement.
{"material": "P6₃mc InN(10-10) on Cmcm Ta₃N₅(110)", "family": "junctions of semiconductors and insulators", "design": {"substrate": "Ta3N5", "film": "InN", "fit": 1}, "method": "One abrupt interface between two stoichiometric slabs in vacuum, at 0 K, with the film strained to the substrate. Indices are on the axes of each space group's standard setting. Each crystal was relaxed beforehand in r²SCAN+rVV10 in VASP. The learned potential PET-MAD ranked its faces and endings, and with D3 chose the arrangement, and but for magnetic metals and some other magnets set the film's thinning and inner displacements and each slab's far face, which DFT holds as they are. r²SCAN+rVV10 in our DFT code (PAW, 480 eV, dipole correction) relaxed up to 6 Å on each side of the interface, and the same atoms of each slab alone, for up to three pairs of endings. The values are those of the pair with the highest work of separation less the cost of its two cuts, which is the potential's less what the bare slabs gain in DFT. Band edges are those of the unstrained bulk crystals in HSE06, plus any spin–orbit shift from r²SCAN in VASP, lined up by the atoms' potentials in each slab's middle, and followed to the interface along any field there.", "check_against_measurements": {"summary": "The valence offsets were compared with published measurements on 103 pairs, whatever face was measured, and the conduction offsets on 40, many of them derived from measured gaps. They were 0.91 and 0.93 eV off (root mean square). Half of the valence offsets were within 0.38 eV, but 19 missed by over 1 eV, and the worst by 3.9 eV. Sorted afterwards, those with a face that is said to be made neutral by a partly filled plane, or with a warning of a field, did no better than predicting no change, and those with a gap of over 6 eV were about 1.2 eV off. The work and the dipole are unchecked. About a fifth of the library was added after this comparison: most of its magnets, ordered alloys and semimetals, every crystal of over 24 atoms, and those with Pr, Nd or a noble gas.", "properties": {"valence offset": {"bar": "missed, with a mean error in a change of 0.92 eV, against a bar of 0.35 and 1.76 for predicting no change", "least_change_taken_as_resolved": "0.95 eV"}, "conduction offset": {"bar": "missed, with a mean error in a change of 0.70 eV, against a bar of 0.35 and 1.42 for predicting no change", "least_change_taken_as_resolved": "0.95 eV"}}}, "known_limit": "Our DFT code often warns that a k-mesh, which is shifted off Γ, lacks the crystal's symmetry. For 107 bulk crystals with that warning, the HSE06 gaps were within 0.1 eV of VASP's. Its effect on the slabs is untested.", "warnings": ["Nothing tests how far the two crystals would react in time, or whether this interface could be grown. Other faces, endings or oxygen contents can give very different values."], "caution": "Some of these results are doubtful; see the notes after them.", "substrate": {"formula": "Ta3N5", "space_group": "Cmcm", "lattice_lengths_A": [3.874, 10.24, 10.272], "face": "(110)", "cells_in_the_ending": 1, "outer_planes_before_relaxing": "N₃, Ta₃ at 0.6 Å, N₂ at 0.9 Å, N₂ at 1.3 Å", "on_the_relaxed_bare_face": "each element's outermost atom lies at a depth of 0.0 Å for N and 0.5 Å for Ta", "hse06_gap_eV": 2.24, "r2scan_rvv10_gap_without_spin_orbit_coupling_eV": 1.58, "spin_orbit_coupling_included": true, "bare_ionisation_energy_eV": 6.24, "bare_electron_affinity_eV": 4.01}, "film": {"formula": "InN", "space_group": "P6_3mc", "lattice_lengths_A": [3.54, 3.54, 5.723], "face": "(10-10)", "cells_in_the_ending": 1, "outer_planes_before_relaxing": "InN, InN at 1.0 Å", "on_the_relaxed_bare_face": "each element's outermost atom lies at a depth of 0.0 Å for N and 0.3 Å for In", "note": "The lattice lengths are the unstrained crystal's, and the bare levels the strained film's.", "hse06_gap_eV": 0.68, "r2scan_rvv10_gap_without_spin_orbit_coupling_eV": 0.04, "spin_orbit_coupling_included": true, "bare_ionisation_energy_eV": 5.88, "bare_electron_affinity_eV": 5.2}, "fit": "3 cells of InN(10-10) on 1 of Ta₃N₅(110), with [0001] along [1-10], in 56.2 Å² and 208 atoms; the film is strained by −3.3% and −4.3% in the plane and +3.7% along its normal", "values": {"valence_offset_eV": -0.07, "conduction_offset_eV": -1.62, "work_of_separation_J_per_m2": 2.64, "shortest_distance_across_A": 2.07, "interface_dipole_eV": -0.43, "alignment": "between types I and II, as the two valence edges are nearly level"}, "standard_errors": {}, "definitions": {"valence_offset_eV": "The film's valence edge less the substrate's.", "conduction_offset_eV": "The film's conduction edge less the substrate's.", "work_of_separation_J_per_m2": "The energy to part the interface into two relaxed slabs, with the film still strained.", "shortest_distance_across_A": "The shortest distance between an atom of the substrate and one of the film.", "interface_dipole_eV": "How far joining raises the film's levels against the substrate's, from where a common vacuum level puts them."}, "search": ["the learned potential PET-MAD, with D3's dispersion, relaxed 32 placings, and has a work of separation of 2.57 J/m² for this one", "Ta₃N₅ ends, before relaxing and in one cell of its face, in N₃, Ta₃ at 0.6 Å, N₂ at 0.9 Å, N₂ at 1.3 Å", "InN ends, before relaxing and in one cell of its face, in InN, InN at 1.0 Å"], "other_endings": [], "bonding": "shortest distance across 2.07 Å (N–Ta, the film's atom first); contacts within 1.17 times their covalent radii and 0.7 Å of both atoms' shortest: N–Ta 5.3 per nm² at 2.07–2.10 Å, In–N 3.6 per nm² at 2.34–2.36 Å", "structure": {"cell_A": [[5.474, 0.0, 0.0], [0.0, 10.272, 0.0], [0.0, 0.0, 64.0]], "symbols": "N N N Ta Ta Ta N N N N Ta Ta Ta N N N N N N Ta Ta Ta N N N N Ta Ta Ta N N N N N N Ta Ta Ta N N N N Ta Ta Ta N N N N N N Ta Ta Ta N N N N Ta Ta Ta N N N N N N Ta Ta Ta N N N N Ta Ta Ta N N N N N N Ta Ta Ta N N N N Ta Ta Ta N N N N N N Ta Ta Ta N N N N Ta Ta Ta N N N In N In N In N In N In N In N In N In N In N In N In N In N In N In N In N In N In N In N In N In N In N In N In N In N In N In N In N In N In N In N In N In N In N In N In N In N In N In N In N In N In N In N In N In N In N In N In N In N", "substrate_atoms": 112, "positions_from_the_learned_potential_A": [[0.02, 9.51, 7.55], [0.02, 5.9, 7.55], [0.72, 2.57, 7.85], [0.86, 7.7, 8.08], [1.36, 4.5, 8.27], [1.37, 0.64, 8.27], [2.43, 9.01, 8.39], [2.42, 6.4, 8.39], [3.3, 1.21, 8.75], [3.3, 3.93, 8.75], [4.07, 5.76, 9.03], [4.07, 9.65, 9.03], [4.64, 2.57, 9.3], [5.16, 7.7, 9.58], [0.37, 0.75, 9.84], [0.37, 4.38, 9.84], [3.91, 9.51, 11.14], [3.91, 5.9, 11.14], [4.57, 2.57, 11.4], [4.96, 7.7, 11.6], [0.09, 4.53, 11.83], [0.09, 0.61, 11.83], [0.92, 9.05, 12.18], [0.92, 6.36, 12.18], [1.83, 1.22, 12.45], [1.83, 3.91, 12.45], [2.66, 5.75, 12.76], [2.66, 9.66, 12.76], [3.27, 2.57, 12.99], [3.65, 7.7, 13.14], [4.33, 0.76, 13.4], [4.33, 4.38, 13.4], [2.53, 9.52, 14.79], [2.53, 5.89, 14.79], [3.21, 2.57, 15.04], [3.6, 7.7, 15.19], [4.2, 4.52, 15.42], [4.2, 0.62, 15.42], [5.03, 9.05, 15.73], [5.03, 6.36, 15.73], [0.46, 1.22, 16.07], [0.46, 3.91, 16.07], [1.29, 5.75, 16.39], [1.29, 9.66, 16.39], [1.89, 2.57, 16.62], [2.28, 7.7, 16.76], [2.96, 0.76, 17.02], [2.96, 4.38, 17.02], [1.16, 9.52, 18.41], [1.16, 5.89, 18.41], [1.84, 2.57, 18.67], [2.23, 7.7, 18.81], [2.83, 4.52, 19.04], [2.83, 0.62, 19.04], [3.66, 9.05, 19.36], [3.66, 6.36, 19.36], [4.56, 1.22, 19.7], [4.56, 3.91, 19.7], [5.39, 5.75, 20.01], [5.39, 9.66, 20.01], [0.52, 2.57, 20.24], [0.91, 7.7, 20.38], [1.59, 0.76, 20.64], [1.59, 4.38, 20.64], [5.26, 9.52, 22.03], [5.26, 5.89, 22.03], [0.47, 2.57, 22.29], [0.86, 7.7, 22.44], [1.46, 4.52, 22.67], [1.46, 0.62, 22.67], [2.29, 9.05, 22.98], [2.29, 6.36, 22.98], [3.19, 1.22, 23.32], [3.19, 3.91, 23.32], [4.02, 5.75, 23.63], [4.02, 9.66, 23.63], [4.63, 2.57, 23.86], [5.01, 7.7, 24.01], [0.22, 0.76, 24.27], [0.22, 4.38, 24.27], [3.89, 9.52, 25.66], [3.89, 5.89, 25.66], [4.58, 2.57, 25.91], [4.96, 7.7, 26.06], [0.09, 4.52, 26.29], [0.09, 0.62, 26.29], [0.92, 9.05, 26.62], [0.92, 6.36, 26.61], [1.81, 1.22, 26.93], [1.81, 3.91, 26.93], [2.65, 5.76, 27.26], [2.65, 9.65, 27.27], [3.25, 2.57, 27.47], [3.63, 7.7, 27.63], [4.31, 0.76, 27.87], [4.31, 4.38, 27.87], [2.53, 9.55, 29.29], [2.52, 5.86, 29.28], [3.2, 2.57, 29.52], [3.52, 7.7, 29.71], [4.15, 4.49, 29.89], [4.16, 0.64, 29.89], [4.95, 9.05, 30.4], [4.95, 6.35, 30.39], [0.47, 1.19, 30.47], [0.46, 3.94, 30.48], [1.29, 5.8, 30.96], [1.29, 9.6, 30.96], [1.76, 2.57, 31.09], [2.17, 7.7, 31.16], [3.0, 0.81, 31.55], [2.98, 4.34, 31.54], [1.75, 2.54, 56.14], [3.76, 2.54, 56.45], [4.29, 0.83, 55.35], [0.94, 0.83, 55.25], [1.58, 4.26, 53.16], [3.71, 4.26, 53.24], [4.28, 2.55, 52.11], [0.95, 2.55, 52.08], [1.56, 2.55, 50.04], [3.7, 2.55, 50.05], [4.3, 0.84, 48.92], [0.96, 0.84, 48.91], [1.56, 4.26, 46.86], [3.7, 4.26, 46.87], [4.3, 2.55, 45.74], [0.96, 2.55, 45.73], [1.56, 2.55, 43.68], [3.7, 2.55, 43.69], [4.3, 0.84, 42.56], [0.96, 0.84, 42.55], [1.56, 4.26, 40.5], [3.7, 4.26, 40.51], [4.3, 2.55, 39.38], [0.96, 2.55, 39.37], [1.57, 2.55, 37.34], [3.7, 2.55, 37.36], [4.32, 0.82, 36.31], [0.97, 0.83, 36.24], [1.57, 4.26, 34.21], [3.71, 4.23, 34.28], [4.31, 2.53, 33.14], [1.0, 2.55, 33.04], [1.75, 5.97, 56.14], [3.76, 5.96, 56.45], [4.29, 4.25, 55.35], [0.94, 4.25, 55.25], [1.58, 7.68, 53.16], [3.71, 7.68, 53.24], [4.28, 5.97, 52.11], [0.95, 5.97, 52.08], [1.56, 5.97, 50.04], [3.7, 5.97, 50.05], [4.3, 4.26, 48.92], [0.96, 4.26, 48.91], [1.56, 7.68, 46.86], [3.7, 7.69, 46.87], [4.3, 5.97, 45.74], [0.96, 5.97, 45.73], [1.56, 5.97, 43.68], [3.7, 5.97, 43.69], [4.3, 4.26, 42.56], [0.96, 4.26, 42.55], [1.56, 7.68, 40.5], [3.7, 7.69, 40.51], [4.3, 5.97, 39.38], [0.96, 5.97, 39.37], [1.55, 6.01, 37.31], [3.7, 6.02, 37.32], [4.32, 4.27, 36.3], [0.97, 4.27, 36.24], [1.49, 7.69, 33.99], [3.65, 7.68, 33.98], [4.17, 5.86, 32.96], [0.88, 5.88, 32.99], [1.75, 9.39, 56.14], [3.76, 9.39, 56.45], [4.29, 7.68, 55.35], [0.94, 7.68, 55.25], [1.58, 0.83, 53.16], [3.71, 0.83, 53.24], [4.28, 9.39, 52.11], [0.95, 9.39, 52.08], [1.56, 9.4, 50.04], [3.7, 9.4, 50.05], [4.3, 7.68, 48.92], [0.96, 7.69, 48.91], [1.56, 0.84, 46.86], [3.7, 0.84, 46.87], [4.3, 9.4, 45.74], [0.96, 9.4, 45.73], [1.56, 9.4, 43.68], [3.7, 9.4, 43.69], [4.3, 7.68, 42.56], [0.96, 7.69, 42.55], [1.56, 0.84, 40.5], [3.7, 0.84, 40.51], [4.3, 9.4, 39.38], [0.96, 9.4, 39.37], [1.55, 9.36, 37.31], [3.7, 9.34, 37.32], [4.28, 7.68, 36.1], [0.96, 7.69, 36.09], [1.57, 0.84, 34.21], [3.71, 0.84, 34.29], [4.17, 9.5, 32.96], [0.88, 9.5, 32.98]], "relaxed_positions_A": [[0.02, 9.51, 7.55], [0.02, 5.9, 7.55], [0.72, 2.57, 7.85], [0.86, 7.7, 8.08], [1.36, 4.5, 8.27], [1.37, 0.64, 8.27], [2.43, 9.01, 8.39], [2.42, 6.4, 8.39], [3.3, 1.21, 8.75], [3.3, 3.93, 8.75], [4.07, 5.76, 9.03], [4.07, 9.65, 9.03], [4.64, 2.57, 9.3], [5.16, 7.7, 9.58], [0.37, 0.75, 9.84], [0.37, 4.38, 9.84], [3.91, 9.51, 11.14], [3.91, 5.9, 11.14], [4.57, 2.57, 11.4], [4.96, 7.7, 11.6], [0.09, 4.53, 11.83], [0.09, 0.61, 11.83], [0.92, 9.05, 12.18], [0.92, 6.36, 12.18], [1.83, 1.22, 12.45], [1.83, 3.91, 12.45], [2.66, 5.75, 12.76], [2.66, 9.66, 12.76], [3.27, 2.57, 12.99], [3.65, 7.7, 13.14], [4.33, 0.76, 13.4], [4.33, 4.38, 13.4], [2.53, 9.52, 14.79], [2.53, 5.89, 14.79], [3.21, 2.57, 15.04], [3.6, 7.7, 15.19], [4.2, 4.52, 15.42], [4.2, 0.62, 15.42], [5.03, 9.05, 15.73], [5.03, 6.36, 15.73], [0.46, 1.22, 16.07], [0.46, 3.91, 16.07], [1.29, 5.75, 16.39], [1.29, 9.66, 16.39], [1.89, 2.57, 16.62], [2.28, 7.7, 16.76], [2.96, 0.76, 17.02], [2.96, 4.38, 17.02], [1.16, 9.52, 18.41], [1.16, 5.89, 18.41], [1.84, 2.57, 18.67], [2.23, 7.7, 18.81], [2.83, 4.52, 19.04], [2.83, 0.62, 19.04], [3.66, 9.05, 19.36], [3.66, 6.36, 19.36], [4.56, 1.22, 19.7], [4.56, 3.91, 19.7], [5.39, 5.75, 20.01], [5.39, 9.66, 20.01], [0.52, 2.57, 20.24], [0.91, 7.7, 20.38], [1.59, 0.76, 20.64], [1.59, 4.38, 20.64], [5.26, 9.52, 22.03], [5.26, 5.89, 22.03], [0.47, 2.57, 22.29], [0.86, 7.7, 22.44], [1.46, 4.52, 22.67], [1.46, 0.62, 22.67], [2.29, 9.05, 22.98], [2.29, 6.36, 22.98], [3.19, 1.22, 23.32], [3.19, 3.91, 23.32], [4.02, 5.75, 23.63], [4.02, 9.66, 23.63], [4.63, 2.57, 23.86], [5.01, 7.7, 24.01], [0.22, 0.76, 24.27], [0.22, 4.38, 24.27], [3.89, 9.52, 25.66], [3.89, 5.89, 25.66], [4.58, 2.57, 25.91], [4.96, 7.7, 26.06], [0.09, 4.52, 26.29], [0.09, 0.62, 26.29], [0.92, 9.05, 26.62], [0.92, 6.36, 26.62], [1.82, 1.22, 26.94], [1.82, 3.91, 26.94], [2.65, 5.75, 27.26], [2.66, 9.65, 27.27], [3.25, 2.57, 27.47], [3.62, 7.7, 27.63], [4.32, 0.76, 27.87], [4.32, 4.38, 27.87], [2.57, 9.56, 29.31], [2.55, 5.85, 29.29], [3.22, 2.57, 29.52], [3.56, 7.7, 29.7], [4.17, 4.5, 29.88], [4.19, 0.64, 29.89], [4.99, 9.03, 30.38], [4.98, 6.37, 30.38], [0.53, 1.17, 30.45], [0.51, 3.95, 30.46], [1.3, 5.81, 30.95], [1.29, 9.57, 30.95], [1.77, 2.57, 31.07], [2.21, 7.7, 31.16], [3.1, 0.84, 31.6], [3.04, 4.34, 31.57], [1.75, 2.54, 56.16], [3.76, 2.54, 56.47], [4.3, 0.83, 55.37], [0.95, 0.83, 55.27], [1.58, 4.25, 53.18], [3.71, 4.25, 53.26], [4.29, 2.54, 52.13], [0.96, 2.54, 52.11], [1.57, 2.55, 50.06], [3.71, 2.55, 50.07], [4.31, 0.83, 48.94], [0.97, 0.83, 48.93], [1.57, 4.26, 46.88], [3.71, 4.26, 46.89], [4.31, 2.54, 45.76], [0.97, 2.55, 45.75], [1.57, 2.55, 43.7], [3.71, 2.55, 43.71], [4.31, 0.83, 42.59], [0.97, 0.83, 42.57], [1.57, 4.26, 40.52], [3.71, 4.26, 40.53], [4.31, 2.54, 39.41], [0.97, 2.55, 39.39], [1.57, 2.55, 37.36], [3.7, 2.55, 37.4], [4.31, 0.82, 36.33], [0.97, 0.83, 36.26], [1.56, 4.25, 34.2], [3.7, 4.22, 34.3], [4.28, 2.52, 33.12], [0.99, 2.55, 33.02], [1.75, 5.96, 56.16], [3.76, 5.96, 56.47], [4.3, 4.25, 55.37], [0.95, 4.25, 55.27], [1.58, 7.68, 53.18], [3.71, 7.68, 53.26], [4.29, 5.97, 52.13], [0.96, 5.97, 52.11], [1.57, 5.97, 50.06], [3.71, 5.97, 50.07], [4.31, 4.26, 48.94], [0.97, 4.26, 48.93], [1.57, 7.68, 46.88], [3.71, 7.68, 46.89], [4.31, 5.97, 45.76], [0.97, 5.97, 45.75], [1.57, 5.97, 43.7], [3.71, 5.97, 43.71], [4.31, 4.26, 42.59], [0.97, 4.26, 42.57], [1.57, 7.68, 40.52], [3.71, 7.68, 40.53], [4.31, 5.97, 39.41], [0.97, 5.97, 39.39], [1.56, 6.01, 37.32], [3.7, 6.02, 37.34], [4.31, 4.26, 36.31], [0.97, 4.26, 36.25], [1.49, 7.69, 33.99], [3.66, 7.68, 33.99], [4.17, 5.84, 32.97], [0.88, 5.89, 32.98], [1.75, 9.39, 56.16], [3.76, 9.38, 56.47], [4.3, 7.67, 55.37], [0.95, 7.67, 55.27], [1.58, 0.83, 53.18], [3.71, 0.83, 53.26], [4.29, 9.39, 52.13], [0.96, 9.39, 52.11], [1.57, 9.39, 50.06], [3.71, 9.39, 50.07], [4.31, 7.68, 48.94], [0.97, 7.68, 48.93], [1.57, 0.83, 46.88], [3.71, 0.83, 46.89], [4.31, 9.39, 45.76], [0.97, 9.39, 45.75], [1.57, 9.39, 43.7], [3.71, 9.39, 43.71], [4.31, 7.68, 42.59], [0.97, 7.68, 42.57], [1.57, 0.83, 40.52], [3.71, 0.83, 40.53], [4.31, 9.39, 39.41], [0.97, 9.39, 39.39], [1.56, 9.36, 37.32], [3.7, 9.33, 37.35], [4.28, 7.68, 36.11], [0.96, 7.68, 36.1], [1.57, 0.85, 34.21], [3.7, 0.84, 34.33], [4.17, 9.52, 32.98], [0.89, 9.49, 32.98]], "largest_force_eV_per_A": 0.018}, "notes_on_the_results": {"warnings": ["r²SCAN all but closes InN's gap, so its edges are less sure."]}, "run_times": ["structure search with the learned potential PET-MAD and D3 (208 atoms): 372 s on 16 vCPUs (Intel Xeon).", "r²SCAN+rVV10 potentials and edges of a bulk crystal in our DFT code, 2 runs (4 to 16 atoms): 4 to 6 s each on 16 vCPUs (AMD EPYC).", "HSE06 band edges of a bulk crystal in our DFT code, 2 runs (4 to 16 atoms): 6 to 13 s each on 16 vCPUs (AMD EPYC).", "r²SCAN+rVV10 relaxation of a slab in our DFT code, 3 runs (96 to 208 atoms): 93 to 1,000 s each on 16 vCPUs (AMD EPYC).", "r²SCAN+rVV10 single point of a slab in our DFT code, 3 runs (96 to 208 atoms): 24 to 179 s each on 16 vCPUs (AMD EPYC)."]}